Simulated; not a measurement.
{"film": "amorphous In–Ga oxide (In:Ga = 1:2)", "defect": "one F in place of an O", "series": "F atoms in place of O in amorphous In–Ga oxide (In:Ga = 1:2), from site to site", "method": "Plane-wave PAW DFT in our DFT code, at the one k-point (¼, ¼, ¼) and at the film's own fixed lattice. r²SCAN found the structures, with the middle of a smooth cutoff at 330 eV in the searches and then at 540 eV. HSE06, DD-PBE0 and HISS are single points at those structures, at 510 eV. DD-PBE0 has 1/ε∞ = 0.284 of exact exchange, by the film's calculated ε∞, and HISS is a double range-separated hybrid. An even number of electrons was relaxed without spin, and then tested for a lower magnetic state in r²SCAN, but not in the hybrids. \"HSE06, relaxed\" is no single point, but has each structure converged again in HSE06. At each charge DFT relaxed starting structures about the site. Where a first round of those gave a form of the wanted sort, with an even number of electrons, a learned potential proposed more. The lowest form of that sort was taken, which needn't be the lowest in the cell. Where hops were searched, it then settled, step by step, into any lower minimum that it reaches with its charge kept, either over less than 0.2 eV or, if that minimum is no hop away, by a way no higher than its lowest hop. The film wasn't annealed about it. At +1 it's the ion F⁻ at the chosen O's site, or within 2.5 Å of it. At −1, r²SCAN searched for a form that traps two further electrons on metals, of which one lies within 4.2 Å of that site or of the ion. Where there is none, or the level (+1/−1) lies over the conduction edge, it's a shallow donor as far as this search shows, and any such trap is at most metastable. Its starts had the ion at or beside its site, so that form and level are for an ion that has had no time to diffuse away. Parting into a neutral vacancy and a distant ion is often lower, and is estimated apart, where both were calculated. That adds the vacancy's formation energy to that of the added ion that is its cell's lowest in r²SCAN, with no interaction or barrier. Charge 0 wasn't searched, since all three traps of one electron that we tested gave it to the band in a larger cell. A hop moves the defect by over 1.5 Å, or changes which anions are bonded to each other. It keeps its charge all the way, and in r²SCAN has a barrier back of at least 0.15 eV. Ways on which the charge leaves for a band weren't aimed at, and don't count. A move of under 2.5 Å counts only if the ion both loses a metal and gains one. Changing places with an O was hardly searched. A hop may only cross the void that it's in, and leaving that can take several times as much, so the lowest doesn't show how mobile it is. Its hops were aimed at places between the film's atoms. Most leave its own site vacant, though an O may move in. Those by way of a second vacancy, which may be far lower, weren't searched. A hop's barrier is r²SCAN's highest saddle over the start, with no zero-point energy or correction for images. Where it has several, those within 0.1 eV of that one were tested too, and some lower ones, as where its prefactor is large. Its rate adds the waiting time over any of them that lengthens the wait by a quarter or more in some method. An untested one may still be the slowest. A rate is along that one way, and counts no time in any minimum but the start. A hop's end may fall further. A single hop may be undone, so these aren't the activation energies of diffusion. Climbing-image nudged elastic bands (NEBs) ran towards the likeliest neighbouring minima. A saddle was sought at each hump, and any that converged was relaxed down both sides, until saddles, or NEBs with no hump, joined the two ends, or a few rounds had run. The lowest hops found are given, with each sort of end in turn. Rates are from harmonic transition-state theory with quantum modes and no thermal expansion, times Skodje and Truhlar's tunnelling factor for a parabolic barrier. A prefactor is one saddle's rate divided by exp(−barrier/kT), so it includes the zero-point energy, which the barrier leaves out. Every method's rate has r²SCAN's prefactor, in which any other mode within 15 cm⁻¹ of zero counts as 15. The modes are the whole cell's, at the lower cutoff. Structures and charges are r²SCAN's. A way that was still unjoined after a few rounds of NEBs was dropped, unless those put it under every joined hop, in which case more were run. In, Ga and Zn count as bonded to O, F or N within 2.65, 2.35 and 2.5 Å, and to Cl within 0.35 more. Two anions are bonded within 2.1 Å, or 2.3 with Cl. A metal's count of O leaves out an added O₂. Its bond to O is broken or made if it passes that length by 0.15 Å on both sides.", "film's_making": "The film is modelled by 8 cubic, periodic and stoichiometric cells of 180 atoms, with no surface and no hydrogen of their own. A learned potential cooled each from a melt, at 10 K/ps from 1,900 to 700 K, at no pressure. r²SCAN relaxed the cells to zero pressure, though a cube keeps a shear stress of about 1 GPa, and aged them: it put a vacancy (neutral, and +2) or a proton at each O, or a hydride beside each metal atom, relaxed, undid that and relaxed again, and kept any form that was over 0.04 eV lower with no O–O or metal–metal bond. A wider search can still find lower ones. A sputtered or ALD film isn't made so, and its structure may differ.", "known_errors": "At 14 sites of seven such defects in two compositions, r²SCAN's search was repeated with about twice the starts and paths. Two, of F and Cl in an O's place, found lower starts and hadn't ended. Of the others' 14 lowest barriers, eight stayed within 0.05 eV, and six fell, by 3 to 23%, so a lower hop is often missed. Converged again in cells four times as large, in r²SCAN at the lower cutoff, 13 barriers moved by 0.06 eV (root mean square; 4% of their mean), and one of them by about 20%. Another, which moves 26 atoms, didn't converge there. At the same structures, 94 r²SCAN barriers, none of them O₂'s, differed in VASP by 0.05 eV (root mean square; 4% of their mean), and the oxide ion's by 9%. Against the RPA at the same structures, 131 barriers of F, Cl, N₂ and the oxide ion differed by 8% in r²SCAN, 4% in HSE06, 5% in DD-PBE0 and 14% in HISS (root mean squares, over their mean of 1.3 eV). These defects' prefactors weren't tested, and nor was the harmonic approximation.", "lab_check": "We know of no measured barrier or rate that is surely this defect's, so these values are unchecked.", "cell": {"atoms": "In24 Ga48 O108", "side_Å": 13.1, "film's_density_g/cm³": 5.82}, "site": "cell 2, site 166 (Ga4), an O that was chosen at random, apart from its cell's others", "charges": [{"charge": "+1", "start": {"it_is": "a fluoride ion", "its_anions": [{"atom": "F", "its_metals_(and_how_many_O_each_has)": "Ga at 1.96 Å (3 O), Ga at 2.04 Å (4 O), Ga at 2.20 Å (4 O)", "Bader_charge_e": -0.81}]}, "search": "18 relaxations at neighbouring places, 16 NEBs and 16 saddles, some of which may be the same", "hops": [{"hop": "F changes places with an O", "its_move_Å": 3.03, "its_metals": {"kept": "Ga", "lost": "Ga2", "gained": "In"}, "from_its_site_at_the_start_and_the_end_Å": [0.2, 3.2], "an_O_ends_within_1_Å_of_where_it_was": true, "saddles_on_the_way": 2, "film's_change": {"furthest_move": "F by 3.03 Å", "move_over_0.5_Å": "1 F and 2 O", "bonds_broken": "2 In–O and 1 Ga–O", "bonds_made": "4 Ga–O"}, "saddle": {"its_unstable_mode_moves_most": "O", "its_anions": [{"atom": "F", "its_metals_(and_how_many_O_each_has)": "Ga at 1.91 Å (4 O), In at 2.22 Å (4 O)", "Bader_charge_e": -0.8}], "moving_O's_metals": "Ga at 1.76 Å (4 O), Ga at 1.76 Å (4 O)", "atoms_within_3.5_Å_of_the_moving_O_xyz": "O 0.00 0.00 0.00; Ga 0.27 -0.77 -1.56; Ga 0.40 -0.38 1.68; F -2.04 -1.08 -0.96; O 0.97 1.38 2.10; O -1.19 -0.32 2.66; In -2.93 0.76 -0.10; O -0.02 -2.62 -1.55; O 1.99 -0.85 -2.18; O -1.95 2.28 0.89; O -0.82 -0.34 -3.03; O 1.71 -1.13 2.74", "imaginary_wavenumber_cm⁻¹": 55}, "end": {"it_is": "a fluoride ion", "its_anions": [{"atom": "F", "its_metals_(and_how_many_O_each_has)": "Ga at 1.89 Å (4 O), In at 2.20 Å (4 O)", "Bader_charge_e": -0.79}]}, "end_over_the_start_eV": {"r²SCAN": -0.42, "HSE06": -0.54, "DD-PBE0": -0.57, "HISS": -0.63, "HSE06, relaxed": -0.54}, "barrier_eV": {"r²SCAN": 1.31, "HSE06": 1.19, "DD-PBE0": 1.16, "HISS": 1.07, "HSE06, relaxed": 1.18}, "barrier's_range_across_methods": {"eV": 0.24, "percent_of_their_mean": 21}, "repeats": [{"method": "Exact exchange with RPA correlation in our DFT code, on r²SCAN's orbitals, with a screening cutoff of 200 eV and at the same k-point and structures. The program warns of so coarse a mesh, but in one InGaZnO₄ cell a 2×2×2 one moved a level and two barriers of vacancies or H by under 0.01 eV (about 1% of a barrier).", "barrier_eV": 1.25}], "zero-point_change_eV": 0.07, "rates": {"100 °C": {"prefactor_THz": 0.98, "log10_of_the_rate_per_second": {"r²SCAN": -5.7, "HSE06": -4.1, "DD-PBE0": -3.7, "HISS": -2.5, "HSE06, relaxed": -4.0}, "range_in_decades": 3.3}, "250 °C": {"prefactor_THz": 1.5, "log10_of_the_rate_per_second": {"r²SCAN": -0.5, "HSE06": 0.7, "DD-PBE0": 1.0, "HISS": 1.9, "HSE06, relaxed": 0.8}, "range_in_decades": 2.3}, "400 °C": {"prefactor_THz": 1.8, "log10_of_the_rate_per_second": {"r²SCAN": 2.4, "HSE06": 3.3, "DD-PBE0": 3.5, "HISS": 4.2, "HSE06, relaxed": 3.4}, "range_in_decades": 1.8}}}], "barriers_of_the_other_hops_that_were_found,_in_r²SCAN_at_the_lower_cutoff_eV": [2.2, 2.8, 2.8], "notes": ["r²SCAN's search also met a minimum 0.42 eV under the start, with the defect 3.0 Å away and 3 of the atoms moved by over 0.5 Å."]}], "note_on_the_runs": "A run of rough relaxations has up to four, with the time of all and the steps of the longest.", "run_times": ["rough r²SCAN relaxations of a search, in our DFT code, 5 runs (180 atoms): 596 to 1,109 s each on 4 vCPUs (AMD EPYC, Intel Xeon).", "rough r²SCAN bands, with their saddles and descents, in our DFT code, 16 runs (180 atoms): 382 to 4,309 s each on 4 vCPUs (AMD EPYC, AMD EPYC 9755, Intel Xeon).", "r²SCAN saddle search and single point, in our DFT code (180 atoms): 275 s on 8 vCPUs (Intel Xeon).", "single points in HSE06, DD-PBE0, HISS, with the search for lower states, in our DFT code, 2 runs (180 atoms): 45 to 49 s each on one H100.", "HSE06 saddle search and single point, in our DFT code (180 atoms): 34 s on one H100.", "r²SCAN relaxation and single point, in our DFT code (180 atoms): 491 s on 8 vCPUs (Intel Xeon).", "HSE06 relaxation and single point, in our DFT code (180 atoms): 24 s on one H100.", "the whole cell's rough r²SCAN force constants, by finite differences, in our DFT code (180 atoms): 26,836 s on 4 vCPUs (Intel Xeon).", "the whole cell's rough r²SCAN force constants, by finite differences, in our DFT code (180 atoms): 292 s on one H100.", "single point with r²SCAN, then the RPA, in our DFT code, 2 runs (180 atoms): 99 to 104 s each on one H100."]}